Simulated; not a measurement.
{"film": "amorphous In–Ga–Zn oxide (In:Ga:Zn = 4:1:1)", "defect": "an oxygen vacancy", "series": "Oxygen vacancies in amorphous In–Ga–Zn oxide (In:Ga:Zn = 4:1:1), from site to site", "method": "Plane-wave PAW DFT in our DFT code, at the one k-point (¼, ¼, ¼) and at the film's own fixed lattice. r²SCAN found the structures, with the middle of a smooth cutoff at 330 eV in the searches and then at 540 eV. HSE06, DD-PBE0 and HISS are single points at those structures, at 510 eV. DD-PBE0 has 1/ε∞ = 0.257 of exact exchange, by the film's calculated ε∞, and HISS is a double range-separated hybrid. An even number of electrons was relaxed without spin, and then tested for a lower magnetic state in r²SCAN, but in the hybrids only at saddles with a narrow gap. \"HSE06, relaxed\" is no single point, but has each structure converged again in HSE06. At each charge DFT relaxed starting structures about the site, and for a full shell that stayed there a learned potential proposed more. The lowest form at the site was taken, which needn't be the lowest in the cell. Where hops were searched, it then settled, step by step, into any lower minimum that it reaches with its electrons kept, either over less than 0.2 eV or, if that minimum is no hop away, by a way no higher than its lowest hop. Values are for the settled form unless they say otherwise. A vacancy lies at that O site of the perfect film which is left over when all O are matched to those by the least movement, so it can move while trapped electrons stay on some of the same metals. An ionised one often settles at another site, and its main level then includes that move. Annealing, which wasn't done, would let an ionised one find lower sites and the glass close up further about it, and so raise its levels. A hop moves an O or H by over 1.5 Å to another site, or changes what an H is bonded to. It keeps any trapped electrons at every minimum and saddle on its way, and in r²SCAN has a barrier back of at least 0.15 eV. Its barrier is r²SCAN's highest saddle over the start, with no zero-point energy or correction for images. Where it has several, those within 0.1 eV of that one were tested too, and some lower ones, as where its prefactor is large. Its rate adds the waiting time over any of them that lengthens the wait by a quarter or more in some method. An untested one may still be the slowest. A rate is along that one way, and counts no time in any minimum but the start. A hop's end may fall further. A single hop may be undone, so these aren't the activation energies of diffusion. Climbing-image nudged elastic bands (NEBs) ran towards the likeliest neighbouring minima. A saddle was sought at each hump, and any that converged was relaxed down both sides, until saddles, or NEBs with no hump, joined the two ends, or a few rounds had run. The lowest hops found are given, with each sort of end in turn. Rates are from harmonic transition-state theory with quantum modes and no thermal expansion, times Skodje and Truhlar's tunnelling factor for a parabolic barrier. A prefactor is one saddle's rate divided by exp(−barrier/kT), so it includes the zero-point energy, which the barrier leaves out. Every method's rate has r²SCAN's prefactor, in which any other mode within 15 cm⁻¹ of zero counts as 15. The modes are the whole cell's, at the lower cutoff. Structures and charges are r²SCAN's. In, Ga and Zn count as bonded to O within 2.65, 2.35 and 2.5 Å, and to H within 2.45, 2.2 and 2.25. A bond to O is broken or made if it passes that by 0.15 Å on both sides. Coordinates are in Å from the O, the vacant site, the H or the middle of two H.", "film's_making": "The film is modelled by 7 cubic, periodic and stoichiometric cells of 174 atoms, with no surface and no hydrogen of their own. A learned potential cooled each from a melt, at 10 K/ps from 1,900 to 700 K, at no pressure. 1 more of this film's cells was dropped for beginning to crystallise. r²SCAN relaxed the cells to zero pressure, though a cube keeps a shear stress of about 1 GPa, and aged them: it put a vacancy (neutral, and +2) or a proton at each O, or a hydride beside each metal atom, relaxed, undid that and relaxed again, and kept any form that was over 0.04 eV lower with no O–O or metal–metal bond. A wider search can still find lower ones. A sputtered or ALD film isn't made so, and its structure may differ.", "known_errors": "At 34 sites r²SCAN's search was repeated with twice the effort and another seed. Of their 50 lowest barriers, 37 stayed within 0.05 eV. The rest moved by a median of 24%, and three several-fold, mostly as the defect began in another form. At the full cutoff and with opposite finite differences, 12 hops' r²SCAN prefactors moved by 0.08 of a decade (root mean square; 20%), but the harmonic approximation itself wasn't tested. Converged again in cells eight times as large, in r²SCAN at the lower cutoff, 61 barriers moved by 0.10 eV (root mean square; 12% of their mean), and most where the defect rearranges the film widely. Nine more had saddles whose filled level lay over r²SCAN's conduction edge or within 0.3 eV of it, and at least four of those ionised. Even with their electrons kept at the defect, the nine fell by 25% on average (17% in HSE06 at those structures), and two by over 75%. At the same structures, 31 r²SCAN barriers differed in VASP by 0.05 eV (root mean square; 6%). Against the RPA at the same structures, 36 barriers of defects with H were on average 12% lower in r²SCAN, and 7 to 8% in HSE06 and DD-PBE0, while HISS's scattered by 12%. For 24 of bare vacancies, the root mean square difference was 5% in HSE06 and DD-PBE0, 10% in r²SCAN and 14% in HISS. ", "lab_check": "We found no measured barrier or rate that is known to be this defect's, so these values are unchecked. Models of films' anneals and transistors' drift that were built on like calculations have missed their tests against measurements.", "cell": {"atoms": "In48 Ga12 Zn12 O102", "side_Å": 13.18, "film's_density_g/cm³": 6.37}, "site": "cell 3, site 165 (In3Ga), an O that was chosen at random, apart from its cell's others", "charges": [{"charge": "+2", "start": {"vacant_O_site_in_the_perfect_film": {"its_metals_(and_how_many_O_each_has)": "Ga at 1.88 Å (4 O), In at 2.24 Å (6 O), In at 2.27 Å (6 O), In at 2.58 Å (6 O)", "Bader_charge_e": -1.33, "electron's_potential_energy_over_the_mean_at_O_eV": 0.08}}, "search": "12 relaxations at neighbouring places, 22 NEBs and 24 saddles", "hops": [{"hop": "the vacancy moves", "saddles_on_the_way": 1, "at_the_highest": "a rearrangement on the way", "film's_change": {"furthest_move": "O by 1.99 Å", "move_over_0.5_Å": "5 O and 1 In", "bonds_broken": "3 In–O and 2 Zn–O", "bonds_made": "4 In–O and 1 Zn–O"}, "saddle": {"its_unstable_mode_moves_most": "O", "moving_O's_metals": "Ga at 1.87 Å (4 O), Zn at 1.98 Å (4 O), In at 2.26 Å (5 O)", "atoms_within_3.5_Å_of_the_moving_O_xyz": "O 0.00 0.00 0.00; Ga 1.03 0.63 -1.43; Zn -1.34 1.43 -0.26; In -0.85 -1.69 1.24; O -1.18 -0.06 2.41; In 0.44 1.24 2.37; O 0.00 2.21 -1.66; O -0.67 -2.70 -0.63; O -0.51 2.61 1.10; O 2.43 1.51 -0.64; O 1.24 -0.60 -2.74; O 1.03 -2.48 1.63; In -1.18 -1.93 -2.47; In 2.77 -1.29 1.51; In 1.18 3.28 -0.02", "imaginary_wavenumber_cm⁻¹": 52}, "end": {"metals_about_the_emptied_site": "In3Zn"}, "end_over_the_start_eV": {"r²SCAN": 0.09, "HSE06": 0.16, "DD-PBE0": 0.16, "HISS": 0.23}, "barrier_eV": {"r²SCAN": 0.29, "HSE06": 0.29, "DD-PBE0": 0.29, "HISS": 0.28}, "barrier's_range_across_methods": {"eV": 0.01, "percent_of_their_mean": 3}, "zero-point_change_eV": 0.0, "rates": {"100 °C": {"prefactor_THz": 1.7, "log10_of_the_rate_per_second": {"r²SCAN": 8.4, "HSE06": 8.3, "DD-PBE0": 8.3, "HISS": 8.4}, "range_in_decades": 0.1}, "250 °C": {"prefactor_THz": 1.7, "log10_of_the_rate_per_second": {"r²SCAN": 9.5, "HSE06": 9.4, "DD-PBE0": 9.4, "HISS": 9.5}, "range_in_decades": 0.1}, "400 °C": {"prefactor_THz": 1.8, "log10_of_the_rate_per_second": {"r²SCAN": 10.1, "HSE06": 10.1, "DD-PBE0": 10.1, "HISS": 10.1}, "range_in_decades": 0.1}}, "notes": ["At the saddle, a run in relaxed HSE06 failed.", "At the end, relaxing in HSE06 led to another structure, with a move of 0.7 Å, so that has no value."]}, {"hop": "the vacancy moves", "saddles_on_the_way": 1, "film's_change": {"furthest_move": "O by 1.93 Å", "move_over_0.5_Å": "2 O", "bonds_broken": "2 In–O", "bonds_made": "2 In–O and 1 Zn–O"}, "saddle": {"its_unstable_mode_moves_most": "O", "moving_O's_metals": "In at 1.97 Å (5 O), In at 1.98 Å (5 O)", "atoms_within_3.5_Å_of_the_moving_O_xyz": "O 0.00 0.00 0.00; In 0.65 1.74 0.67; In -0.82 -1.59 -0.85; In 2.49 -0.90 -0.32; O 1.03 -2.44 -0.34; O 2.36 0.53 1.29; O -0.66 -0.04 -2.70; O -0.47 2.80 -0.81; Zn -1.38 1.72 -2.20; O -1.14 -0.76 2.95; O -0.31 2.25 2.41; In -2.13 1.01 2.39; O -2.00 -2.78 0.45", "imaginary_wavenumber_cm⁻¹": 179}, "end": {"metals_about_the_emptied_site": "In3"}, "end_over_the_start_eV": {"r²SCAN": 0.95, "HSE06": 0.98, "DD-PBE0": 0.98, "HISS": 1.06, "HSE06, relaxed": 0.95}, "barrier_eV": {"r²SCAN": 1.26, "HSE06": 1.27, "DD-PBE0": 1.27, "HISS": 1.33, "HSE06, relaxed": 1.22}, "barrier's_range_across_methods": {"eV": 0.11, "percent_of_their_mean": 9}, "zero-point_change_eV": 0.0, "rates": {"100 °C": {"prefactor_THz": 6.3, "log10_of_the_rate_per_second": {"r²SCAN": -4.2, "HSE06": -4.3, "DD-PBE0": -4.4, "HISS": -5.1, "HSE06, relaxed": -3.7}, "range_in_decades": 1.5}, "250 °C": {"prefactor_THz": 6.5, "log10_of_the_rate_per_second": {"r²SCAN": 0.7, "HSE06": 0.6, "DD-PBE0": 0.5, "HISS": 0.0, "HSE06, relaxed": 1.1}, "range_in_decades": 1.1}, "400 °C": {"prefactor_THz": 6.5, "log10_of_the_rate_per_second": {"r²SCAN": 3.4, "HSE06": 3.3, "DD-PBE0": 3.3, "HISS": 2.9, "HSE06, relaxed": 3.7}, "range_in_decades": 0.8}}}, {"hop": "the vacancy moves", "saddles_on_the_way": 3, "film's_change": {"furthest_move": "O by 2.92 Å", "move_over_0.5_Å": "3 O and 1 In", "bonds_broken": "2 In–O, 1 Ga–O and 1 Zn–O", "bonds_made": "3 In–O and 1 Ga–O"}, "saddle": {"its_unstable_mode_moves_most": "O", "moving_O's_metals": "Ga at 1.88 Å (4 O), In at 2.11 Å (5 O), In at 2.57 Å (5 O)", "atoms_within_3.5_Å_of_the_moving_O_xyz": "O 0.00 0.00 0.00; Ga 0.00 1.37 -1.29; In 1.15 -0.34 1.73; In -0.21 -2.56 -0.19; O -0.46 -1.77 1.83; O 0.26 0.35 -2.75; In -2.37 -0.90 1.29; O 1.24 2.57 -0.65; O -2.20 -2.24 -0.50; O 2.85 1.02 1.34; O -1.33 2.71 -1.44; O 0.44 -2.58 -2.16; O -3.39 0.16 -0.35; O -2.28 0.77 2.48; In 1.86 -1.01 -2.79", "imaginary_wavenumber_cm⁻¹": 70}, "end": {"metals_about_the_emptied_site": "In3Zn"}, "end_over_the_start_eV": {"r²SCAN": 0.75, "HSE06": 0.92, "DD-PBE0": 0.93, "HISS": 1.11, "HSE06, relaxed": 0.93}, "barrier_eV": {"r²SCAN": 1.38, "HSE06": 1.48, "DD-PBE0": 1.48, "HISS": 1.61, "HSE06, relaxed": 1.48}, "barrier's_range_across_methods": {"eV": 0.23, "percent_of_their_mean": 15}, "zero-point_change_eV": -0.01, "other_saddles_that_slow_it": [{"over_r²SCAN's_highest_eV": {"r²SCAN": -0.01, "HSE06": -0.01, "DD-PBE0": 0.0, "HISS": 0.01}, "imaginary_wavenumber_cm⁻¹": 97, "zero-point_change_eV": -0.02, "prefactor_THz": {"100 °C": 1.0, "250 °C": 0.97, "400 °C": 0.95}}], "rates": {"100 °C": {"prefactor_THz": 0.93, "log10_of_the_rate_per_second": {"r²SCAN": -6.9, "HSE06": -8.2, "DD-PBE0": -8.3, "HISS": -10.2, "HSE06, relaxed": -8.3}, "range_in_decades": 3.3}, "250 °C": {"prefactor_THz": 0.89, "log10_of_the_rate_per_second": {"r²SCAN": -1.6, "HSE06": -2.5, "DD-PBE0": -2.6, "HISS": -3.9, "HSE06, relaxed": -2.6}, "range_in_decades": 2.3}, "400 °C": {"prefactor_THz": 0.88, "log10_of_the_rate_per_second": {"r²SCAN": 1.3, "HSE06": 0.6, "DD-PBE0": 0.6, "HISS": -0.5, "HSE06, relaxed": 0.6}, "range_in_decades": 1.8}}, "notes": ["Its rates count the other saddle given too, while the barrier and the prefactor beside them are those of r²SCAN's highest alone. A height over it is from single points at both saddles, as the search left them, with spin tested only at a narrow gap. Relaxed HSE06 takes HSE06's."]}]}], "note_on_the_runs": "A run of rough relaxations has up to four, with the time of all and the steps of the longest.", "run_times": ["rough r²SCAN relaxations of a search, in our DFT code, 7 runs (173 atoms): 53 to 433 s each on 8 vCPUs (AMD EPYC).", "rough r²SCAN bands, with their saddles and descents, in our DFT code, 33 runs (173 atoms): 133 to 1,343 s each on 8 vCPUs (AMD EPYC, Intel Xeon).", "r²SCAN saddle search and single point, in our DFT code, 3 runs (173 atoms): 320 to 387 s each on 8 vCPUs (AMD EPYC).", "single points in HSE06, DD-PBE0, HISS, with the search for lower states, in our DFT code, 6 runs (173 atoms): 38 to 58 s each on one H200.", "r²SCAN relaxation and single point, in our DFT code, 4 runs (173 atoms): 261 to 581 s each on 8 vCPUs (AMD EPYC).", "HSE06 relaxation and single point, in our DFT code, 3 runs (173 atoms): 26 to 31 s each on one H200.", "the whole cell's rough r²SCAN force constants, by finite differences, in our DFT code, 4 runs (173 atoms): 206 to 222 s each on one H200.", "HSE06 saddle search and single point, in our DFT code, 2 runs (173 atoms): 37 to 49 s each on one H200.", "the whole cell's rough r²SCAN force constants, by finite differences, in our DFT code (173 atoms): 197 s on one H100.", "single points in r²SCAN, HSE06, DD-PBE0, HISS, with the search for lower states, in our DFT code, 2 runs (173 atoms): 48 to 70 s each on one H100."]}